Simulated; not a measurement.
{"reaction": "Hf(MeCp)2(CH3)2 + cyclo[NHSiH2NHSiH2] → Hf(NHSiH2NHSiH2(cyclo[C(CH3)CHCHCHCH]))(MeCp)(CH3)2", "site": "cyclo[NHSiH2NHSiH2] stands for a silazane ring of two Si. The surface is silicon nitride.", "what": "Exchange, which opens the ring. It breaks Hf–C and Si–N, and makes Hf–N and Si–C.", "abbreviations": {"MeCp": "methylcyclopentadienyl, C6H7"}, "about": "In area-selective deposition, unwanted growth often starts at a few sites or flaws of the surface that should stay bare. This is one first reaction at such a site, of a precursor, a fragment of one, an inhibitor, a co-reactant or a by-product. The second reactant is a small molecule that stands for one site of a surface, and its other groups only cap the bonds that would go on into the solid. It's free in the gas, so it lacks the solid's stiffness, crowding and neighbouring sites, and a cap that bends round and binds can set a value or a trend. Each molecule is taken as a monomer, though some dimerise, as many of Al's do. The entropies and rates are those of two free molecules, so they don't give a chance of sticking to a surface. The reaction was listed by rule, so the same pair may react faster in another way, and its molecules may never have been made. A complex may be held by a cap, and needn't be the lowest. Formulas show which atoms were joined at the start, and no multiple bonds.", "method": {"program": "PySCF 2.15.1, in Gaussian basis sets with density fitting. Elements beyond Kr have scalar-relativistic core potentials, and lighter ones no relativity.", "search": "The learned potential OrbMol-v2 searched each molecule's shapes, conformers and spins. It sought the path from random guesses with the bonds half made, and by drawing the free molecules together, and followed each saddle down on both sides. Isomers of one complex are taken to interconvert freely.", "structures": "The lowest few forms of each molecule and the lowest path's saddles were relaxed in ωB97X-D3(BJ), in def2-TZVP with def2-SVP on C and H. So were that path's intermediates, and the reactants' complex and the deepest one where the potential binds them by over 34 kJ/mol, in one whole spin. That functional also gave the harmonic vibrations (by finite differences), the dipoles, the Mayer bond orders and the Hirshfeld charges, whose free atoms are spherical, spin-restricted Hartree–Fock ones.", "energies": "Single points on those structures in def2-TZVPD, with no counterpoise correction. ωB97M-V is the main method, and each molecule has the spin that is lowest in it. Open shells are unrestricted, and so is a singlet saddle, pair's complex or molecule with a partly filled d shell, where ωB97X-D3(BJ) finds that lower. Those states were tested for stability only in that functional, from which the others start. The d⁰ molecules of Cr, Ru and Os were tested too, unless a doubt says otherwise, but are taken as open shells only where all four functionals prefer that by 8 kJ/mol or more, since exact exchange favours it. Other singlet molecules are restricted and untested. r²SCAN has no exact exchange, and usually puts barriers too low. Spin–orbit coupling is left out, but for the levels of free O, OH and halogen atoms, which are from separate first-order PBE0 runs in our DFT code.", "thermal_terms": "Ideal gases at 1 bar, of rigid rotors with unscaled harmonic vibrations, each in one conformer. The entropy of modes under about 100 cm⁻¹ is damped by Grimme's formula. All the methods share these terms.", "rates": "Transition-state theory from the free reactants over each saddle, with Eckart's tunnelling. That is in series with their meeting, as hard spheres 5 Å across, and with the products' parting, by detailed balance with such a meeting (or for a single product, with its falling apart at kT/h). They're forward rates, in the limit of high pressure, with any complex in a steady state. An error of 10 kJ/mol changes one eightfold at 300 °C. The shared entropies' error can be tenfold too, and isn't in the spread."}, "known_errors": ["Against measurements on small molecules, ωB97M-V missed three of our five marks. Its reaction enthalpies are off by 7 kJ/mol on average (8%) in 27 cases with no transition metal, which passed, and by 20 (24%) in 14 with one, which missed. Its 16 rates of abstraction are off threefold on average, which passed. Its 12 other rates are off twentyfold, and their changes between like cases by 106%, which missed. The worst are its only two of transition metals: Ti(NMe2)4 with NH3 is ten million times too slow, for no known reason, and Fe(CO)4 with H2, which changes spin, 20,000 times too fast. Its 20 activation energies are off by 7 kJ/mol (42%), which missed. In that order CCSD(T), which lacks that Ti case, is off by 6%, 16%, elevenfold, eightfold and 21%. Four more cases have no calculated rate. Nearly all the rates are of silanes and germanes, and none is of Mo, W, Ru, Rh or Ir, nor of an exchange between centres, a silylation, an addition to an oxo or a transfer of O.", "In 47 random cases with a rate, most of them small, a separate search from other random starts gave one over ten times higher in 1 (2%), by 300,000 times, and over ten times lower in 2.", "DFT refines only the potential's lowest saddle for a stage, unless that fails. ", "No site's model was checked against a measurement on a surface. So a small difference between two sites may be chance."], "molecules": {"Hf(MeCp)2(CH3)2": {"spin": "singlet", "reacting_bonds": ["Hf–C 2.49 Å, order 0.36; summed over that group's 5 donor atoms, 1.62"], "charges_e": ["Hf +0.53"], "dipole_D": 1.94, "symmetry_number": 2}, "cyclo[NHSiH2NHSiH2]": {"spin": "singlet", "reacting_bonds": ["Si–N 1.73 Å, order 1.05"], "charges_e": ["Si +0.42"], "dipole_D": 0.0, "symmetry_number": 4}, "Hf(NHSiH2NHSiH2(cyclo[C(CH3)CHCHCHCH]))(MeCp)(CH3)2": {"search": "This form is from a further search, which drew its ligands' loose donor atoms to the metal. It's 7 kJ/mol under the first search's in ωB97M-V, from which the path was sought.", "spin": "singlet", "reacting_bonds": ["Hf–N 2.10 Å, order 0.94", "Si–C 1.91 Å, order 0.86"], "charges_e": ["Hf +0.60", "Si +0.38"], "dipole_D": 1.34, "symmetry_number": 1}}, "the_parted_bond_in_the_product": "Hf–C 5.37 Å, order 0.00", "reaction_enthalpy_at_298_K_kJ_mol": {"ωB97M-V": 15.5, "PW6B95-D3(BJ)": 26.8, "PBE0-D3(BJ)": 9.3, "r²SCAN-D4": 10.7, "range": "17.5 kJ/mol, 112% of their mean size", "signs": "agree"}, "of_which_zero_point_kJ_mol": 3.4, "reaction_entropy_at_298_K_J_mol_K": -161.5, "ωB97M-V_reaction_free_energy_at_1_bar_kJ_mol": {"100 °C": 77.3, "200 °C": 95.6, "300 °C": 114.0, "400 °C": 132.5}, "paths": [{"whole_spin": "singlet", "tries": 160, "path": "The lowest found. A lower one may exist.", "stages": [{"saddle_between": "the reactants' complex and the product, by descents in DFT", "imaginary_mode_cm-1": "122i", "enthalpy_over_the_free_reactants_at_298_K_kJ_mol": {"ωB97M-V": 125.4, "PW6B95-D3(BJ)": 124.9, "PBE0-D3(BJ)": 116.8, "r²SCAN-D4": 117.1, "range": "8.6 kJ/mol, 7% of their mean size", "signs": "agree"}, "of_which_zero_point_kJ_mol": 6.5, "entropy_at_298_K_J_mol_K": -204.0, "parting": ["Hf–C 2.64 Å, order 0.34; summed over that group's 5 donor atoms, 0.61", "Si–N 2.06 Å, order 0.57"], "forming": ["Hf–N 2.22 Å, order 0.66", "Si–C 2.06 Å, order 0.64"], "charge_on_the_first_reactants_atoms_e": 0.17, "structure_Å": "Hf 0.00 0.00 0.00; C -0.14 -2.23 0.28; H -0.86 -2.77 -0.35; H 0.84 -2.70 0.14; H -0.43 -2.41 1.34; C 1.74 -0.13 1.44; H 2.49 -0.82 1.02; H 2.27 0.80 1.71; H 1.39 -0.59 2.38; C -3.41 3.87 1.72; H -4.36 3.50 2.14; H -2.95 4.56 2.46; H -3.65 4.44 0.81; C -2.45 2.72 1.41; C -1.95 1.95 2.56; H -2.58 1.62 3.39; C -0.61 1.73 2.42; H 0.04 1.20 3.12; C -0.18 2.36 1.18; H 0.86 2.45 0.84; C -1.27 2.98 0.60; H -1.27 3.59 -0.30; C 3.03 1.61 -1.08; H 2.80 2.50 -0.47; H 3.65 0.93 -0.48; H 3.64 1.95 -1.94; C 1.78 0.93 -1.57; C 1.64 -0.45 -1.86; H 2.39 -1.21 -1.69; C 0.33 -0.67 -2.37; H -0.08 -1.63 -2.66; C -0.35 0.57 -2.38; H -1.38 0.75 -2.70; C 0.55 1.56 -1.89; H 0.34 2.62 -1.79; N -3.77 0.60 -1.28; H -4.47 0.87 -1.95; Si -3.60 1.45 0.27; H -4.46 0.86 1.34; H -4.38 2.65 -0.20; N -2.19 -0.04 0.40; H -2.26 -0.50 1.31; Si -3.08 -0.89 -0.86; H -3.97 -1.92 -0.26; H -2.30 -1.55 -1.93"}]}], "rates": {"°C": [100, 200, 300, 400], "log10_rate_constant_cm3_per_molecule_and_s": {"ωB97M-V": [-34.7, -30.8, -28.3, -26.5], "PW6B95-D3(BJ)": [-34.6, -30.8, -28.2, -26.4], "PBE0-D3(BJ)": [-33.5, -29.9, -27.5, -25.8], "r²SCAN-D4": [-33.5, -29.9, -27.5, -25.8], "range": [1.2, 0.9, 0.8, 0.7]}, "ωB97M-V_log10_chance_per_collision": [-25.1, -21.3, -18.8, -17.0], "ωB97M-V_limited_at_300_°C_by": "a saddle", "ωB97M-V_tunnelling_factor_at_the_highest_saddle": [1.0, 1.0, 1.0, 1.0]}, "doubts": ["Some of these results are doubtful; see the notes after them."], "notes_on_the_results": {"doubts": ["In the product the new group has bent back and binds the metal again (Hf–N 2.49 Å, order 0.29), which lowers its enthalpy and entropy. A surface may not allow that, unless it's by a neighbouring group of the site itself.", "cyclo[NHSiH2NHSiH2] has an imaginary mode, of 164i cm⁻¹, which is counted as real. A lower structure may lie near.", "DFT didn't confirm the potential's lowest saddle for a stage of the singlet path, so the one given is from its next, which was up to 39 kJ/mol higher."]}, "run_times": ["search over shapes, conformers and spins, with the learned potential OrbMol-v2, 2 runs (35 to 45 atoms): 321 to 327 s each on 16 vCPUs (AMD EPYC, Intel Xeon).", "ωB97X-D3(BJ) relaxations and vibrations, and single points in four functionals, in PySCF (35 atoms): 4,568 s on 16 vCPUs (AMD EPYC).", "search over shapes, conformers and spins, with the learned potential OrbMol-v2 (10 atoms): 28 s on 4 vCPUs (AMD EPYC).", "ωB97X-D3(BJ) relaxations and vibrations, and single points in four functionals, in PySCF (10 atoms): 187 s on 8 vCPUs (AMD EPYC).", "ωB97X-D3(BJ) relaxations and vibrations, and single points in four functionals, in PySCF, 2 runs (45 atoms): 11,729 to 15,916 s each on 32 vCPUs (AMD EPYC).", "search for a reaction's path, with the learned potential OrbMol-v2 (45 atoms): 4,077 s on 16 vCPUs (AMD EPYC).", "ωB97X-D3(BJ) saddle search and vibrations, and single points in four functionals, in PySCF (45 atoms): 33,116 s on 32 vCPUs (AMD EPYC).", "ωB97X-D3(BJ) descents from a saddle, in PySCF (45 atoms): 12,816 s on 32 vCPUs (AMD EPYC).", "search for a reaction's path, with the learned potential OrbMol-v2 (45 atoms): 1,646 s on 32 vCPUs (Intel Xeon).", "search for forms with a further donor on the metal, with the learned potential OrbMol-v2 (45 atoms): 162 s on 8 vCPUs (AMD EPYC)."]}